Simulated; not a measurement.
{"series": "N replaced by 3 Br (1/6 for each (1×1) cell), on bare (10-10) faces of the class: nitride", "what_changes": "the material, and with it the slab's cell and thickness", "about": "These values are gathered from the members' own records, and the series may have further members that aren't given here. A pair of members is compared in the methods that have both. The methods disagree on it if two put it in opposite orders, each by more than any stated margin, and it's otherwise too close to tell if one is within that margin. Signs are counted likewise. A percentage is null where the mean size is within the margin. Agreement between methods doesn't show that they're right.", "quantities": [{"quantity": "the mean energy of N(surface) + 3 HBr(g) → 3 Br(surface) + NH₃(g), in eV", "methods_and_checks": ["r²SCAN+rVV10, on the lowest structures that a search on learned potentials and DFT's relaxations found. A mean or a change counts from the starting surface. RPBE, rev-vdW-DF2 and HSE06 are single points on the r²SCAN+rVV10 structures and lattice, and of those only rev-vdW-DF2 has dispersion. The cell keeps the untreated lattice, so a modified layer can be strained. Energies have no zero-point, thermal or spin–orbit terms, and none is a barrier. These values haven't been checked against measurements."], "members": [{"member": "bare AlN(10-10), at 1.1 per nm²", "note": "The added atoms lie on the surface, and break none of its back bonds. New bonds among the surface's own atoms: 1 Al–N.", "r²SCAN+rVV10": -5.2, "RPBE": -3.92, "rev-vdW-DF2": -4.74, "HSE06": -4.69}, {"member": "bare GaN(10-10), at 1.0 per nm²", "note": "Back bonds broken in the cell, besides those of the atoms that were exchanged: 0. Added atoms that lie beneath a neighbour: 0. Atoms other than H, N, O, S and halogens that lie over 1.2 Å from the starting places that they best match: 1 Ga (up to 1.3 Å). New bonds among the surface's own atoms: 1 Ga–N.", "r²SCAN+rVV10": -4.77, "RPBE": -3.46, "rev-vdW-DF2": -4.26, "HSE06": -4.26}], "agreement": {"margin": 0.03, "all methods": {"on_each_member's_sign": {"agree": 2, "disagree": 0}, "on_each_pair's_order": {"agree": 1, "disagree": 0}}, "RPBE against r²SCAN+rVV10": {"on_each_member's_sign": {"agree": 2, "disagree": 0}, "on_each_pair's_order": {"agree": 1, "disagree": 0}, "mean_difference": 1.29, "mean_absolute_difference_as_percent_of_the_mean_size": 26.0, "mean_absolute_difference_in_changes_between_members_as_percent_of_their_mean_size": 7.0}, "rev-vdW-DF2 against r²SCAN+rVV10": {"on_each_member's_sign": {"agree": 2, "disagree": 0}, "on_each_pair's_order": {"agree": 1, "disagree": 0}, "mean_difference": 0.485, "mean_absolute_difference_as_percent_of_the_mean_size": 9.7, "mean_absolute_difference_in_changes_between_members_as_percent_of_their_mean_size": 11.6}, "HSE06 against r²SCAN+rVV10": {"on_each_member's_sign": {"agree": 2, "disagree": 0}, "on_each_pair's_order": {"agree": 1, "disagree": 0}, "mean_difference": 0.51, "mean_absolute_difference_as_percent_of_the_mean_size": 10.2, "mean_absolute_difference_in_changes_between_members_as_percent_of_their_mean_size": 0.0}}}, {"quantity": "the rise of the vacuum level over the slab's inside, in eV", "methods_and_checks": [{"for": ["bare AlN(10-10), at 1.1 per nm²"], "about": "r²SCAN+rVV10, on the lowest structures that a search on learned potentials and DFT's relaxations found. A mean or a change counts from the starting surface. RPBE, rev-vdW-DF2 and HSE06 are single points on the r²SCAN+rVV10 structures and lattice, and of those only rev-vdW-DF2 has dispersion. The cell keeps the untreated lattice, so a modified layer can be strained. Energies have no zero-point, thermal or spin–orbit terms, and none is a barrier. These values haven't been checked against measurements."}, {"for": ["bare GaN(10-10), at 1.0 per nm²"], "about": "r²SCAN+rVV10, on the lowest structures that a search on learned potentials and DFT's relaxations found. A mean or a change counts from the starting surface. RPBE, rev-vdW-DF2 and HSE06 are single points on the r²SCAN+rVV10 structures and lattice, and of those only rev-vdW-DF2 has dispersion. The cell keeps the untreated lattice, so a modified layer can be strained. Energies have no zero-point, thermal or spin–orbit terms, and none is a barrier. These values haven't been checked against measurements. A rebuilt layer's shift of levels depends on the structure that its search ended in, which all the methods share. In 76 such layers a second search moved it by a mean 22% (0.24 eV) in r²SCAN+rVV10, and by up to 2 eV, with a change of sign. It moved 78 plain overlayers' shifts by a mean 4%, and seven of those by 0.05 to 0.5 eV."}], "members": [{"member": "bare AlN(10-10), at 1.1 per nm²", "r²SCAN+rVV10": 0.99, "RPBE": 0.97, "rev-vdW-DF2": 0.91, "HSE06": 1.07}, {"member": "bare GaN(10-10), at 1.0 per nm²", "r²SCAN+rVV10": 1.08, "RPBE": 1.08, "rev-vdW-DF2": 0.98, "HSE06": 1.18}], "agreement": {"margin": 0.03, "all methods": {"on_each_member's_sign": {"agree": 2, "disagree": 0}, "on_each_pair's_order": {"agree": 1, "disagree": 0}}, "RPBE against r²SCAN+rVV10": {"on_each_member's_sign": {"agree": 2, "disagree": 0}, "on_each_pair's_order": {"agree": 1, "disagree": 0}, "mean_difference": -0.01, "mean_absolute_difference_as_percent_of_the_mean_size": 1.0, "mean_absolute_difference_in_changes_between_members_as_percent_of_their_mean_size": 22.2}, "rev-vdW-DF2 against r²SCAN+rVV10": {"on_each_member's_sign": {"agree": 2, "disagree": 0}, "on_each_pair's_order": {"agree": 1, "disagree": 0}, "mean_difference": -0.09, "mean_absolute_difference_as_percent_of_the_mean_size": 8.7, "mean_absolute_difference_in_changes_between_members_as_percent_of_their_mean_size": 22.2}, "HSE06 against r²SCAN+rVV10": {"on_each_member's_sign": {"agree": 2, "disagree": 0}, "on_each_pair's_order": {"agree": 1, "disagree": 0}, "mean_difference": 0.09, "mean_absolute_difference_as_percent_of_the_mean_size": 8.7, "mean_absolute_difference_in_changes_between_members_as_percent_of_their_mean_size": 22.2}}}]}